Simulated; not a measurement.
{"property": "how strain changes a point defect's energies", "host": "polar Hf0.5Zr0.5O2 with its cations ordered", "formula": "HfZrO4", "defect": "N on a site of O paired with Ti on a site of Hf", "symbol": "N_O–Ti_Hf", "method": "Plane-wave PAW DFT, in a supercell of 144 sites with one k-point away from Γ, Gaussian smearing of 0.01 eV and no symmetry, at 0 K and without vibrations, dispersion or spin–orbit coupling. Each charge starts from its own lowest site, structure and spin, which a search of many sites, rebonded shapes and random moves had found in r²SCAN and HSE06, without strain and with an older build. HSE06 relaxed the atoms to 0.005 eV/Å without strain, and to 0.01 at each strain of the series. DD-r²SCAN and r²SCAN each moved the atoms again, without strain. Each method has its own lattice and elastic constants, and its cutoff's middle is 510 eV in HSE06, 570 eV in DD-r²SCAN and 570 eV in r²SCAN. DD-r²SCAN is a dielectric-dependent global hybrid on r²SCAN, whose 20.5% of exact exchange is the inverse of r²SCAN's optical permittivity. Each relaxed cell was searched for lower electronic states. A strained one starts from the unstrained structure and magnetic order, so another form may come lower under strain. Dipoles come from the stress less the perfect supercell's, averaged over the defect's own symmetry. Charged formation energies have Kumagai and Oba's correction, with r²SCAN's static permittivity and its slope in the strain. Their dipoles take the band edge's own slope, in place of the program's estimated offset.", "known_error": "Against measurements, and as a share of their mean size, HSE06 missed the volumes of 12 dopants in Si, Ge, GaAs and diamond by 20% on average, the pressure shifts of 16 levels in Si, Ge, GaAs and InP by 19%, and the traceless dipoles of 6 defects in Si and diamond by 26%, with every clear sign right. Most of those levels' shifts are largely the band's own. No other host was checked, and so no oxide or nitride.", "definitions": "Strain and stress are positive in tension. The conventional cell's a lies along x and its b in the plane of x and y, and tensors are listed as xx, yy, zz, yz, xz and xy. The elastic dipole is minus the formation energy's slope in the strain, with the atoms' chemical potentials fixed. The relaxation volume is that energy's slope in the pressure, where 1 Å³ is 6.24 meV/GPa. It's the crystal's change of volume at a fixed number of sites. An atom's listed neighbours are only its nearest, and may leave out bonds that are over about a tenth longer. A charged defect's values depend on where its electrons go, and have the Fermi level tied to the valence band's top unless they name the conduction band. Where a strain splits either edge, dipoles and slopes take its mean, while the series takes the highest valence state and the lowest conduction one. Under biaxial strain the crystal is a film on the named plane with a free face, and under uniaxial stress a bar along the named direction with free sides, both by linear elasticity. The values hold only for the printed form and its copies under the host's symmetry. Any form on an unlike site or along an unlike bond wasn't strained, though it can lie close in energy and have slopes of the other sign.", "notes": ["By the search it can also take the charge -3, -2 and +5, at which it wasn't strained."], "host_crystal": {"space_group": "Pc", "a_b_c_Å": {"HSE06": [5.256, 5.046, 5.072], "DD-r²SCAN": [5.242, 5.034, 5.059], "r²SCAN": [5.265, 5.051, 5.078]}, "β_in_HSE06_degrees": 90.2, "volume_per_atom_Å3": {"HSE06": 11.21, "DD-r²SCAN": 11.13, "r²SCAN": 11.25}, "bulk_modulus_GPa": {"HSE06": 215, "DD-r²SCAN": 227, "r²SCAN": 214}, "elastic_constants_in_HSE06_GPa": {"C11": 370, "C12": 141, "C13": 105, "C22": 415, "C23": 132, "C25": 3, "C33": 406, "C35": 3, "C44": 95, "C46": -2, "C55": 88, "C66": 130}, "band_gap_eV": {"HSE06": 5.63, "DD-r²SCAN": 6.36, "r²SCAN": 4.47}, "gap_under_pressure_meV_per_GPa": {"HSE06": 10.9, "DD-r²SCAN": 13.5, "r²SCAN": 13.0}, "dipole_to_add_per_unit_charge_for_the_conduction_band_in_HSE06_eV": [-0.3, 3.6, 4.3, 0.0, 0.6, 0.0]}, "states": [{"charge": 3, "net_spin_μB": 0, "structure_in_HSE06": {"point_group_within_0.1_Å": "1", "in_words": "One Ti has 5 O at 1.90 to 2.02 Å, 1 N at 1.96 Å and 1 O at 2.22 Å, and lies 0.42 Å from a site of Hf, which in the perfect crystal has 7 neighbours at a mean 2.15 Å. One N lies between the sites, with 2 O at 1.42 Å and 1 Ti at 1.96 Å. A site of O, which in the perfect crystal has 3 neighbours at a mean 2.11 Å, is empty, with 1 Hf at 2.21 Å, 1 Zr at 2.35 Å and 1 Ti at 2.42 Å from its middle. The host's other largest moves are O by 0.65 Å and O by 0.32 Å.", "nearest_atoms_Å": ["Ti -0.94 1.04 0.18", "N 0.05 -0.65 0.33", "O -0.32 -0.47 1.69", "O -1.17 -0.83 -0.35", "O -2.20 1.66 1.45", "O 0.21 1.87 -1.10", "O -2.41 1.61 -1.06", "O 0.36 1.97 1.41", "Hf 1.82 -2.21 0.25", "Zr 1.53 0.72 -2.52"]}, "Bader_charges_and_volumes_in_HSE06": "Ti +2.33 e and 6.9 Å³; N -0.21 e and 9.6 Å³; the perfect host's Hf +2.78 e and 9.7 Å³; the perfect host's O -1.38 e and 11.9 Å³; the perfect host's Zr +2.74 e and 9.8 Å³", "elastic_dipole_eV": {"HSE06": [3.0, 0.0, 2.2, -4.7, -4.1, 1.7], "DD-r²SCAN": [2.3, -0.4, 1.7, -4.8, -4.1, 1.5], "r²SCAN": [2.9, 0.8, 2.2, -4.5, -3.9, 1.4]}, "relaxation_volume_Å3": {"HSE06": 1.5, "DD-r²SCAN": 1.0, "r²SCAN": 1.6}, "relaxation_volume_with_the_Fermi_level_at_the_conduction_band_Å3": {"HSE06": 6.7, "DD-r²SCAN": 7.5, "r²SCAN": 7.8}, "slopes_of_the_formation_energy": {"meV_per_%_of_biaxial_strain": {"(0 0 1)": {"HSE06": -18, "DD-r²SCAN": -9, "r²SCAN": -23}}, "meV_per_%_of_strain_under_uniaxial_stress": {"[1 0 0]": {"HSE06": -26, "DD-r²SCAN": -20, "r²SCAN": -22}}}}, {"charge": 1, "net_spin_μB": 0, "structure_in_HSE06": {"point_group_within_0.1_Å": "1", "in_words": "One Ti has 4 O at 1.91 to 2.00 Å, 1 N at 2.06 Å and 2 O at 2.18 Å, and lies 0.29 Å from a site of Hf, which in the perfect crystal has 7 neighbours at a mean 2.15 Å. One N has 1 O at 1.47 Å, 1 Ti at 2.06 Å, 1 Hf at 2.19 Å and 1 Zr at 2.32 Å, and lies 0.36 Å from a site of O, which in the perfect crystal has 3 neighbours at a mean 2.11 Å. The host's other largest moves are O by 0.89 Å.", "nearest_atoms_Å": ["Ti -0.66 -0.69 0.38", "N 0.66 0.69 -0.40", "O -0.78 0.99 -0.51", "O -2.04 -1.43 1.56", "O 0.30 -1.81 -0.91", "O 0.53 -1.80 1.56", "O -2.26 -1.38 -0.93", "O -0.25 0.49 2.16", "Hf 1.91 2.34 0.32", "Zr 1.54 -0.40 -2.24"]}, "Bader_charges_and_volumes_in_HSE06": "Ti +2.36 e and 7.1 Å³; N -0.94 e and 11.7 Å³", "elastic_dipole_eV": {"HSE06": [-4.3, -0.8, 1.1, 0.9, -2.6, -1.2], "DD-r²SCAN": [-5.2, -0.9, 1.0, 0.9, -2.5, -1.1], "r²SCAN": [-4.4, -0.1, 1.6, 0.8, -2.5, -0.9]}, "relaxation_volume_Å3": {"HSE06": -1.1, "DD-r²SCAN": -1.2, "r²SCAN": -0.8}, "relaxation_volume_with_the_Fermi_level_at_the_conduction_band_Å3": {"HSE06": 0.7, "DD-r²SCAN": 0.9, "r²SCAN": 1.3}, "slopes_of_the_formation_energy": {"meV_per_%_of_biaxial_strain": {"(0 0 1)": {"HSE06": 58, "DD-r²SCAN": 68, "r²SCAN": 54}}, "meV_per_%_of_strain_under_uniaxial_stress": {"[1 0 0]": {"HSE06": 43, "DD-r²SCAN": 52, "r²SCAN": 47}}}}, {"charge": -1, "net_spin_μB": 0, "structure_in_HSE06": {"point_group_within_0.1_Å": "1", "in_words": "One Ti has 1 N at 1.87 Å and 6 O at 1.94 to 2.41 Å, and lies 0.15 Å from a site of Hf, which in the perfect crystal has 7 neighbours at a mean 2.15 Å. One N has 1 Ti at 1.87 Å, 2 Zr at 2.15 to 2.27 Å and 1 Hf at 2.23 Å, and lies on a site of O, which in the perfect crystal has 4 neighbours at a mean 2.19 Å.", "nearest_atoms_Å": ["N -0.64 -0.44 0.53", "Ti 0.63 0.45 -0.52", "O -0.18 2.03 -1.31", "O 1.22 1.49 1.10", "O 1.66 -0.82 -1.85", "Zr 0.35 -1.82 1.83", "O 1.96 -0.84 0.62", "Hf -1.91 -1.83 -0.66", "Zr -2.25 0.47 1.85", "O 2.44 1.52 -1.40", "O -0.95 -0.58 -2.02"]}, "Bader_charges_and_volumes_in_HSE06": "Ti +2.35 e and 7.3 Å³; N -1.62 e and 12.7 Å³", "elastic_dipole_eV": {"HSE06": [-2.5, -1.6, -0.8, 1.7, 1.1, 2.1], "DD-r²SCAN": [-3.0, -1.5, -0.6, 1.7, 0.8, 2.1], "r²SCAN": [-2.8, -1.3, -0.4, 1.4, 0.8, 2.0]}, "relaxation_volume_Å3": {"HSE06": -1.2, "DD-r²SCAN": -1.2, "r²SCAN": -1.1}, "relaxation_volume_with_the_Fermi_level_at_the_conduction_band_Å3": {"HSE06": -3.0, "DD-r²SCAN": -3.4, "r²SCAN": -3.2}, "slopes_of_the_formation_energy": {"meV_per_%_of_biaxial_strain": {"(0 0 1)": {"HSE06": 37, "DD-r²SCAN": 42, "r²SCAN": 39}}, "meV_per_%_of_strain_under_uniaxial_stress": {"[1 0 0]": {"HSE06": 19, "DD-r²SCAN": 24, "r²SCAN": 23}}}}], "levels": [{"transition": "(+3/+1)", "above_the_valence_band_eV": {"HSE06": 2.04, "DD-r²SCAN": 2.31, "r²SCAN": 1.18}, "growth_of_its_distance_from_the_valence_band_meV_per_GPa": {"HSE06": -8, "DD-r²SCAN": -7, "r²SCAN": -7}, "growth_of_its_distance_from_the_conduction_band_meV_per_GPa": {"HSE06": 19, "DD-r²SCAN": 20, "r²SCAN": 20}}, {"transition": "(+1/-1)", "notes": ["These charges' lowest forms are different centres, on unlike sites, along unlike axes or with their parts exchanged. So this level and its shifts hold only if the defect can move from one to the other."], "above_the_valence_band_eV": {"HSE06": 2.14, "DD-r²SCAN": 2.43, "r²SCAN": 1.29}, "growth_of_its_distance_from_the_valence_band_meV_per_GPa": {"HSE06": -1, "DD-r²SCAN": 0, "r²SCAN": -1}, "growth_of_its_distance_from_the_conduction_band_meV_per_GPa": {"HSE06": 11, "DD-r²SCAN": 13, "r²SCAN": 14}}], "agreement_of_the_methods": "Each of the defect's volumes and slopes has 3 methods. Of the 15 that aren't close to zero, they agree on every sign, and their range is a median 19% of the largest size. They agree on the order of the charges' volumes.", "series_in_HSE06": {"hydrostatic_pressure": {"volume_change_%": [-1.5, 0.0, 1.5], "pressure_GPa": [3.38, 0.0, -3.06], "band_gap_eV": [5.668, 5.627, 5.598], "charge_+3": {"change_in_formation_energy_meV": [20, 0, -44], "the_same_at_the_conduction_band_meV": [144, 0, -131], "mean_distance_from_Ti_to_its_5_nearest_O_Å": [1.953, 1.959, 1.966], "mean_distance_from_N_to_its_2_nearest_O_Å": [1.418, 1.418, 1.419]}, "charge_+1": {"change_in_formation_energy_meV": [-29, 0, 11], "the_same_at_the_conduction_band_meV": [13, 0, -17], "mean_distance_from_Ti_to_its_4_nearest_O_Å": [1.958, 1.959, 1.958], "mean_distance_from_N_to_its_1_nearest_O_Å": [1.474, 1.472, 1.469]}, "charge_-1": {"change_in_formation_energy_meV": [-32, 0, 15], "mean_distance_from_Ti_to_its_1_nearest_N_Å": [1.876, 1.872, 1.869], "mean_distance_from_N_to_its_1_nearest_Ti_Å": [1.876, 1.872, 1.869]}, "(+3/+1)_above_the_valence_band_eV": [2.019, 2.044, 2.072], "(+1/-1)_between_different_centres_above_the_valence_band_eV": [2.139, 2.141, 2.143]}, "biaxial_strain_on_(0 0 1)": {"strain_%": [-2.0, -1.0, 0.0, 1.0, 2.0], "stress_GPa": [-10.21, -4.89, 0.0, 4.36, 8.01], "volume_change_per_unit_strain": 1.42, "band_gap_eV": [5.648, 5.638, 5.627, 5.625, 5.643], "rise_of_the_valence_top_beyond_its_mean_slope_meV": [0, -1, 0, -4, -19], "charge_+3": {"change_in_formation_energy_meV": [9, 9, 0, -34, -105], "the_same_at_the_conduction_band_meV": [73, 43, 0, -39, -56], "mean_distance_from_Ti_to_its_5_nearest_O_Å": [1.945, 1.952, 1.959, 1.967, 1.974], "mean_distance_from_N_to_its_2_nearest_O_Å": [1.416, 1.418, 1.418, 1.419, 1.42]}, "charge_+1": {"change_in_formation_energy_meV": [-156, -69, 0, 43, 42], "the_same_at_the_conduction_band_meV": [-134, -57, 0, 41, 58], "mean_distance_from_Ti_to_its_4_nearest_O_Å": [1.958, 1.959, 1.959, 1.956, 1.948], "mean_distance_from_N_to_its_1_nearest_O_Å": [1.476, 1.474, 1.472, 1.469, 1.467]}, "charge_-1": {"change_in_formation_energy_meV": [-137, -53, 0, 17, -1], "mean_distance_from_Ti_to_its_1_nearest_N_Å": [1.888, 1.881, 1.872, 1.865, 1.859], "mean_distance_from_N_to_its_1_nearest_Ti_Å": [1.888, 1.881, 1.872, 1.865, 1.859]}, "(+3/+1)_above_the_valence_band_eV": [1.961, 2.005, 2.044, 2.082, 2.117], "(+1/-1)_between_different_centres_above_the_valence_band_eV": [2.15, 2.149, 2.141, 2.128, 2.12]}, "uniaxial_stress_along_[1 0 0]": {"strain_%": [-1.0, 0.0, 1.0], "stress_GPa": [-3.24, 0.0, 2.98], "volume_change_per_unit_strain": 0.55, "band_gap_eV": [5.607, 5.627, 5.648], "charge_+3": {"change_in_formation_energy_meV": [24, 0, -27], "the_same_at_the_conduction_band_meV": [-35, 0, 37], "mean_distance_from_Ti_to_its_5_nearest_O_Å": [1.957, 1.959, 1.962], "mean_distance_from_N_to_its_2_nearest_O_Å": [1.418, 1.418, 1.418]}, "charge_+1": {"change_in_formation_energy_meV": [-48, 0, 38], "the_same_at_the_conduction_band_meV": [-68, 0, 59], "mean_distance_from_Ti_to_its_4_nearest_O_Å": [1.962, 1.959, 1.954], "mean_distance_from_N_to_its_1_nearest_O_Å": [1.474, 1.472, 1.469]}, "charge_-1": {"change_in_formation_energy_meV": [-26, 0, 10], "mean_distance_from_Ti_to_its_1_nearest_N_Å": [1.877, 1.872, 1.869], "mean_distance_from_N_to_its_1_nearest_Ti_Å": [1.877, 1.872, 1.869]}, "(+3/+1)_above_the_valence_band_eV": [2.008, 2.044, 2.076], "(+1/-1)_between_different_centres_above_the_valence_band_eV": [2.152, 2.141, 2.127]}}, "run_times": ["HSE06 relaxation and search for lower states of the perfect supercell, in the DFT code (144 atoms): 38 s on one H100.", "HSE06 relaxation and search for lower states, in the DFT code, 3 runs (144 atoms): 42 to 43 s each on one H100.", "HSE06 relaxations and searches for lower states under strain of the perfect supercell, in the DFT code, 2 runs (144 atoms): 71 to 140 s each on one H200.", "HSE06 relaxations and searches for lower states under strain of the perfect supercell, in the DFT code (144 atoms): 72 s on one H100.", "HSE06 relaxations and searches for lower states under strain, in the DFT code, 3 runs (144 atoms): 279 to 332 s each on one H100.", "DD-r²SCAN relaxation and search for lower states of the perfect supercell, in the DFT code (144 atoms): 51 s on one H100.", "DD-r²SCAN relaxation and search for lower states, in the DFT code, 3 runs (144 atoms): 53 to 55 s each on one H100.", "r²SCAN relaxation and search for lower states of the perfect supercell, in the DFT code (144 atoms): 185 s on 8 vCPUs (AMD EPYC).", "r²SCAN relaxation and search for lower states, in the DFT code, 3 runs (144 atoms): 302 to 342 s each on 8 vCPUs (AMD EPYC 9755, Intel Xeon)."]}